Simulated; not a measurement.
{"series": "Cu clusters on α-cristobalite SiO₂(101) with 4.9 Cl per nm²", "what_changes": "the number of atoms", "about": "These values are gathered from the members' own records, and the series may have further members that aren't given here. A pair of members is compared in the methods that have both. The methods disagree on it if two put it in opposite orders, each by more than any stated margin, and it's otherwise too close to tell if one is within that margin. Signs are counted likewise. A percentage is null where the mean size is within the margin. Agreement between methods doesn't show that they're right.", "quantities": [{"quantity": "heaped less flat, for the whole cluster (positive if flat is lower), in eV", "methods_and_checks": ["Slab DFT in our DFT code, on the lowest flat and heaped clusters that a search with learned potentials and DFT found. Each semilocal method relaxed those, and any hybrid's or VASP's values are single points. A positive binding is a gain. One that breaks or much stretches a bond of the slab counts as reacted, and is used only where no other was found, or where most clusters react. A cluster is heaped if an atom sits on top of others, or stands over 1.2 Å above one and clearly further from the slab, so an upright one counts. Any other is called flat, and can be tilted, puckered or even three-dimensional. Either may be a saddle. This method missed our own marks against measurements. In r²SCAN+rVV10, dimers' binding on metals had a median error of 47% (0.09 eV; always guessing the measured median gives 34%), too strong in 6 of 14, with the right sign in 10 of 11 changes over 0.1 eV. Lone atoms' binding, nearly all on metals, had a median error of 26% (0.53 eV; always guessing the measured median gives 15%), too strong in 21 of 26, with the right sign in 48 of 62 changes over 0.1 eV. Whether the flat cluster of six is the lower gave the observed wetting in 50 of 59 pairs, and wrongly said 'wets' in 9 and 'does not wet' in 0, while guessing that metals alone are wetted gets 50. No nitride, silica or passivated face was among these. The search can miss a form's lowest cluster, and the slab, its mesh or a sheet's cell can be too small. A search of twice the effort from another seed, on 25 random pairs whose surface mostly stays intact, ended over 0.1 eV lower for 8 of 129 structures and as much higher for 1 (by at most 1.2 eV, or 11% of that one's binding against free atoms). It found 6 forms that the first hadn't, and missed 3. With a denser mesh (and a metal one layer thicker) or a wider sheet, the binding per atom of 12 clusters of four against free atoms moved by at most 0.09 eV (2%). Heaped less flat moved by at most 0.11 eV (10% of its mean size), but for one case whose new search missed the lowest heap, by 2.0 eV."], "members": [{"member": "2 atoms", "r²SCAN+rVV10": 0.42, "PBEsol": 0.37, "rev-vdW-DF2": 0.21, "HSE06+D3(BJ)": 0.24}, {"member": "3 atoms", "r²SCAN+rVV10": -0.64, "rev-vdW-DF2": -0.46}, {"member": "4 atoms", "note": "Its flat form's atoms differ in height by 1.0 Å, so that form isn't a level layer. A reacted structure lies 2.0 eV lower in r²SCAN+rVV10. Its own record lists doubts.", "r²SCAN+rVV10": 0.27, "PBEsol": 0.23, "rev-vdW-DF2": 0.12, "HSE06+D3(BJ)": 0.17}, {"member": "5 atoms", "note": "Its flat form's atoms differ in height by 0.8 Å, so that form isn't a level layer. Its own record lists doubts.", "r²SCAN+rVV10": -0.41, "PBEsol": -0.48, "rev-vdW-DF2": -0.13}, {"member": "6 atoms", "note": "Its flat form's atoms differ in height by 1.1 Å, so that form isn't a level layer. Its own record lists doubts.", "r²SCAN+rVV10": -0.72, "PBEsol": -0.72, "rev-vdW-DF2": -0.3, "HSE06+D3(BJ)": -0.39}], "agreement": {"margin": 0.05, "all methods": {"on_each_member's_sign": {"agree": 5, "disagree": 0}, "on_each_pair's_order": {"agree": 9, "disagree": 1}}, "rev-vdW-DF2 against r²SCAN+rVV10": {"on_each_member's_sign": {"agree": 5, "disagree": 0}, "on_each_pair's_order": {"agree": 9, "disagree": 1}, "mean_difference": 0.104, "mean_absolute_difference_as_percent_of_the_mean_size": 50.4, "mean_absolute_difference_in_changes_between_members_as_percent_of_their_mean_size": 53.0}, "PBEsol against r²SCAN+rVV10": {"on_each_member's_sign": {"agree": 4, "disagree": 0}, "on_each_pair's_order": {"agree": 6, "disagree": 0}, "mean_difference": -0.04, "mean_absolute_difference_as_percent_of_the_mean_size": 8.8, "mean_absolute_difference_in_changes_between_members_as_percent_of_their_mean_size": 5.4}, "HSE06+D3(BJ) against r²SCAN+rVV10": {"on_each_member's_sign": {"agree": 3, "disagree": 0}, "on_each_pair's_order": {"agree": 3, "disagree": 0}, "mean_difference": 0.0167, "mean_absolute_difference_as_percent_of_the_mean_size": 43.3, "mean_absolute_difference_in_changes_between_members_as_percent_of_their_mean_size": 44.7}}}, {"quantity": "binding of the last atom, against a lone adatom, in eV", "methods_and_checks": ["Slab DFT in our DFT code, on the lowest flat and heaped clusters that a search with learned potentials and DFT found. Each semilocal method relaxed those, and any hybrid's or VASP's values are single points. A positive binding is a gain. One that breaks or much stretches a bond of the slab counts as reacted, and is used only where no other was found, or where most clusters react. A cluster is heaped if an atom sits on top of others, or stands over 1.2 Å above one and clearly further from the slab, so an upright one counts. Any other is called flat, and can be tilted, puckered or even three-dimensional. Either may be a saddle. This method missed our own marks against measurements. In r²SCAN+rVV10, dimers' binding on metals had a median error of 47% (0.09 eV; always guessing the measured median gives 34%), too strong in 6 of 14, with the right sign in 10 of 11 changes over 0.1 eV. Lone atoms' binding, nearly all on metals, had a median error of 26% (0.53 eV; always guessing the measured median gives 15%), too strong in 21 of 26, with the right sign in 48 of 62 changes over 0.1 eV. Whether the flat cluster of six is the lower gave the observed wetting in 50 of 59 pairs, and wrongly said 'wets' in 9 and 'does not wet' in 0, while guessing that metals alone are wetted gets 50. No nitride, silica or passivated face was among these. The search can miss a form's lowest cluster, and the slab, its mesh or a sheet's cell can be too small. A search of twice the effort from another seed, on 25 random pairs whose surface mostly stays intact, ended over 0.1 eV lower for 8 of 129 structures and as much higher for 1 (by at most 1.2 eV, or 11% of that one's binding against free atoms). It found 6 forms that the first hadn't, and missed 3. With a denser mesh (and a metal one layer thicker) or a wider sheet, the binding per atom of 12 clusters of four against free atoms moved by at most 0.09 eV (2%). Heaped less flat moved by at most 0.11 eV (10% of its mean size), but for one case whose new search missed the lowest heap, by 2.0 eV."], "members": [{"member": "2 atoms", "r²SCAN+rVV10": 2.75, "PBEsol": 3.09, "rev-vdW-DF2": 2.52, "HSE06+D3(BJ)": 2.07}, {"member": "3 atoms", "r²SCAN+rVV10": 1.62, "rev-vdW-DF2": 1.39}, {"member": "4 atoms", "note": "Its flat form's atoms differ in height by 1.0 Å, so that form isn't a level layer. A reacted structure lies 2.0 eV lower in r²SCAN+rVV10. Its own record lists doubts.", "r²SCAN+rVV10": 2.62, "rev-vdW-DF2": 2.43}, {"member": "5 atoms", "note": "Its flat form's atoms differ in height by 0.8 Å, so that form isn't a level layer. Its own record lists doubts.", "r²SCAN+rVV10": 2.26, "PBEsol": 2.41, "rev-vdW-DF2": 1.92}, {"member": "6 atoms", "note": "Its flat form's atoms differ in height by 1.1 Å, so that form isn't a level layer. Its own record lists doubts.", "r²SCAN+rVV10": 2.75, "PBEsol": 2.93, "rev-vdW-DF2": 2.5}], "agreement": {"margin": 0.05, "all methods": {"on_each_member's_sign": {"agree": 5, "disagree": 0}, "on_each_pair's_order": {"agree": 9, "disagree": 0, "too_close_to_tell": 1}}, "rev-vdW-DF2 against r²SCAN+rVV10": {"on_each_member's_sign": {"agree": 5, "disagree": 0}, "on_each_pair's_order": {"agree": 9, "disagree": 0, "too_close_to_tell": 1}, "mean_difference": -0.248, "mean_absolute_difference_as_percent_of_the_mean_size": 10.3, "mean_absolute_difference_in_changes_between_members_as_percent_of_their_mean_size": 11.6}, "PBEsol against r²SCAN+rVV10": {"on_each_member's_sign": {"agree": 3, "disagree": 0}, "on_each_pair's_order": {"agree": 2, "disagree": 0, "too_close_to_tell": 1}, "mean_difference": 0.223, "mean_absolute_difference_as_percent_of_the_mean_size": 8.6, "mean_absolute_difference_in_changes_between_members_as_percent_of_their_mean_size": 38.8}}}, {"quantity": "energy per atom over the bulk metal, in eV", "methods_and_checks": ["Slab DFT in our DFT code, on the lowest flat and heaped clusters that a search with learned potentials and DFT found. Each semilocal method relaxed those, and any hybrid's or VASP's values are single points. A positive binding is a gain. One that breaks or much stretches a bond of the slab counts as reacted, and is used only where no other was found, or where most clusters react. A cluster is heaped if an atom sits on top of others, or stands over 1.2 Å above one and clearly further from the slab, so an upright one counts. Any other is called flat, and can be tilted, puckered or even three-dimensional. Either may be a saddle. This method missed our own marks against measurements. In r²SCAN+rVV10, dimers' binding on metals had a median error of 47% (0.09 eV; always guessing the measured median gives 34%), too strong in 6 of 14, with the right sign in 10 of 11 changes over 0.1 eV. Lone atoms' binding, nearly all on metals, had a median error of 26% (0.53 eV; always guessing the measured median gives 15%), too strong in 21 of 26, with the right sign in 48 of 62 changes over 0.1 eV. Whether the flat cluster of six is the lower gave the observed wetting in 50 of 59 pairs, and wrongly said 'wets' in 9 and 'does not wet' in 0, while guessing that metals alone are wetted gets 50. No nitride, silica or passivated face was among these. The search can miss a form's lowest cluster, and the slab, its mesh or a sheet's cell can be too small. A search of twice the effort from another seed, on 25 random pairs whose surface mostly stays intact, ended over 0.1 eV lower for 8 of 129 structures and as much higher for 1 (by at most 1.2 eV, or 11% of that one's binding against free atoms). It found 6 forms that the first hadn't, and missed 3. With a denser mesh (and a metal one layer thicker) or a wider sheet, the binding per atom of 12 clusters of four against free atoms moved by at most 0.09 eV (2%). Heaped less flat moved by at most 0.11 eV (10% of its mean size), but for one case whose new search missed the lowest heap, by 2.0 eV."], "members": [{"member": "2 atoms", "r²SCAN+rVV10": 2.47, "PBEsol": 2.37, "rev-vdW-DF2": 2.15}, {"member": "3 atoms", "r²SCAN+rVV10": 2.38, "rev-vdW-DF2": 2.11}, {"member": "4 atoms", "note": "Its flat form's atoms differ in height by 1.0 Å, so that form isn't a level layer. A reacted structure lies 2.0 eV lower in r²SCAN+rVV10. Its own record lists doubts.", "r²SCAN+rVV10": 2.09, "PBEsol": 2.02, "rev-vdW-DF2": 1.82}, {"member": "5 atoms", "note": "Its flat form's atoms differ in height by 0.8 Å, so that form isn't a level layer. Its own record lists doubts.", "r²SCAN+rVV10": 1.99, "PBEsol": 1.92, "rev-vdW-DF2": 1.76}, {"member": "6 atoms", "note": "Its flat form's atoms differ in height by 1.1 Å, so that form isn't a level layer. Its own record lists doubts.", "r²SCAN+rVV10": 1.84, "PBEsol": 1.76, "rev-vdW-DF2": 1.62}], "agreement": {"margin": 0.04, "all methods": {"on_each_member's_sign": {"agree": 5, "disagree": 0}, "on_each_pair's_order": {"agree": 9, "disagree": 0, "too_close_to_tell": 1}}, "rev-vdW-DF2 against r²SCAN+rVV10": {"on_each_member's_sign": {"agree": 5, "disagree": 0}, "on_each_pair's_order": {"agree": 9, "disagree": 0, "too_close_to_tell": 1}, "mean_difference": -0.262, "mean_absolute_difference_as_percent_of_the_mean_size": 12.2, "mean_absolute_difference_in_changes_between_members_as_percent_of_their_mean_size": 14.5}, "PBEsol against r²SCAN+rVV10": {"on_each_member's_sign": {"agree": 4, "disagree": 0}, "on_each_pair's_order": {"agree": 6, "disagree": 0}, "mean_difference": -0.08, "mean_absolute_difference_as_percent_of_the_mean_size": 3.8, "mean_absolute_difference_in_changes_between_members_as_percent_of_their_mean_size": 5.0}}}]}